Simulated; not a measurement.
{"material": "P-3m1 SrMg₂As₂(0001) on P-3m1 Ge₂Sb₂Te₅(0001)", "family": "junctions of semiconductors and insulators", "design": {"substrate": "Ge2Sb2Te5", "film": "SrMg2As2", "fit": 1}, "method": "One abrupt interface between two stoichiometric slabs in vacuum, at 0 K, with the film strained to the substrate. Indices are on the axes of each space group's standard setting. Each crystal was relaxed beforehand in r²SCAN+rVV10 in VASP. The learned potential PET-MAD ranked its faces and endings, and with D3 chose the arrangement, and but for magnetic metals and some other magnets set the film's thinning and inner displacements and each slab's far face, which DFT holds as they are. r²SCAN+rVV10 in our DFT code (PAW, 480 eV, dipole correction) relaxed up to 6 Å on each side of the interface, and the same atoms of each slab alone, for up to three pairs of endings. The values are those of the pair with the highest work of separation less the cost of its two cuts, which is the potential's less what the bare slabs gain in DFT. Band edges are those of the unstrained bulk crystals in HSE06, plus any spin–orbit shift from r²SCAN in VASP, lined up by the atoms' potentials in each slab's middle, and followed to the interface along any field there.", "check_against_measurements": {"summary": "The valence offsets were compared with published measurements on 103 pairs, whatever face was measured, and the conduction offsets on 40, many of them derived from measured gaps. They were 0.91 and 0.93 eV off (root mean square). Half of the valence offsets were within 0.38 eV, but 19 missed by over 1 eV, and the worst by 3.9 eV. Sorted afterwards, those with a face that is said to be made neutral by a partly filled plane, or with a warning of a field, did no better than predicting no change, and those with a gap of over 6 eV were about 1.2 eV off. The work and the dipole are unchecked. About a fifth of the library was added after this comparison: most of its magnets, ordered alloys and semimetals, every crystal of over 24 atoms, and those with Pr, Nd or a noble gas.", "properties": {"valence offset": {"bar": "missed, with a mean error in a change of 0.92 eV, against a bar of 0.35 and 1.76 for predicting no change", "least_change_taken_as_resolved": "0.95 eV"}, "conduction offset": {"bar": "missed, with a mean error in a change of 0.70 eV, against a bar of 0.35 and 1.42 for predicting no change", "least_change_taken_as_resolved": "0.95 eV"}}}, "warnings": ["Spin–orbit coupling may close or invert Ge₂Sb₂Te₅'s gap, which these edges don't allow for, so they may be out by a few tenths of an eV.", "Ge₂Sb₂Te₅ is a small ordered cell, which stands for a crystal whose mixed atoms are usually disordered. Its gap and band edges may differ from a random one's by a few tenths of an eV.", "Nothing tests how far the two crystals would react in time, or whether this interface could be grown. Other faces, endings or oxygen contents can give very different values."], "caution": "Some of these results are doubtful; see the notes after them.", "substrate": {"formula": "Ge2Sb2Te5", "space_group": "P-3m1", "lattice_lengths_A": [4.243, 4.243, 17.33], "face": "(0001)", "cells_in_the_ending": 1, "outer_planes_before_relaxing": "Te, Sb at 1.7 Å", "on_the_relaxed_bare_face": "each element's outermost atom lies at a depth of 0.0 Å for Te, 1.7 Å for Sb and 5.4 Å for Ge", "hse06_gap_eV": 0.33, "r2scan_rvv10_gap_without_spin_orbit_coupling_eV": 0.37, "spin_orbit_coupling_included": true, "bare_ionisation_energy_eV": 4.68, "bare_electron_affinity_eV": 4.35}, "film": {"formula": "SrMg2As2", "space_group": "P-3m1", "lattice_lengths_A": [4.402, 4.402, 7.389], "face": "(0001)", "cells_in_the_ending": 1, "outer_planes_before_relaxing": "Mg, As at 0.8 Å, Sr at 2.7 Å", "on_the_relaxed_bare_face": "each element's outermost atom lies at a depth of 0.0 Å for Mg, 0.7 Å for As and 2.7 Å for Sr", "note": "The lattice lengths are the unstrained crystal's, and the bare levels the strained film's.", "hse06_gap_eV": 1.86, "r2scan_rvv10_gap_without_spin_orbit_coupling_eV": 1.7, "spin_orbit_coupling_included": true, "bare_ionisation_energy_eV": 3.75, "bare_electron_affinity_eV": 1.9}, "fit": "1 cell of SrMg₂As₂(0001) on 1 of Ge₂Sb₂Te₅(0001), with [2-1-10] along [11-20], in 15.6 Å² and 33 atoms; the film is strained by −3.6% and −3.6% in the plane and +2.1% along its normal", "values": {"valence_offset_eV": 0.39, "conduction_offset_eV": 1.92, "work_of_separation_J_per_m2": 0.48, "shortest_distance_across_A": 2.98, "interface_dipole_eV": -0.53, "alignment": "a broken gap (type III), with the lower conduction edge in Ge₂Sb₂Te₅ and the higher valence edge in SrMg₂As₂"}, "standard_errors": {"valence_offset_eV": 0.2, "conduction_offset_eV": 0.2, "interface_dipole_eV": 0.2}, "definitions": {"valence_offset_eV": "The film's valence edge less the substrate's.", "conduction_offset_eV": "The film's conduction edge less the substrate's.", "work_of_separation_J_per_m2": "The energy to part the interface into two relaxed slabs, with the film still strained.", "shortest_distance_across_A": "The shortest distance between an atom of the substrate and one of the film.", "interface_dipole_eV": "How far joining raises the film's levels against the substrate's, from where a common vacuum level puts them.", "standard_errors": "Rough allowances for tied endings, a field in a slab, charge in r²SCAN's bands or a semimetal's gap on the k-mesh. They aren't statistical, and leave out the method's own error."}, "search": ["the learned potential PET-MAD, with D3's dispersion, relaxed 32 placings, and has a work of separation of 0.68 J/m² for this one", "Ge₂Sb₂Te₅ ends, before relaxing and in one cell of its face, in Te, Sb at 1.7 Å", "SrMg₂As₂ ends, before relaxing and in one cell of its face, in Mg, As at 0.8 Å, Sr at 2.7 Å"], "other_endings": [], "bonding": "shortest distance across 2.98 Å (Mg–Te, the film's atom first); contacts within 1.17 times their covalent radii and 0.7 Å of both atoms' shortest: Mg–Te 6.4 per nm² at 2.98 Å", "structure": {"cell_A": [[4.243, 0.0, 0.0], [-2.122, 3.675, 0.0], [0.0, 0.0, 69.12]], "symbols": "Te Sb Te Ge Te Ge Te Sb Te Te Sb Te Ge Te Ge Te Sb Te Mg As Sr As Mg Mg As Sr As Mg Mg As Sr As Mg", "substrate_atoms": 18, "positions_from_the_learned_potential_A": [[2.12, 1.23, 7.04], [0.01, 0.0, 8.75], [0.0, 2.45, 10.76], [2.12, 1.22, 12.42], [0.0, 0.0, 14.14], [0.0, 2.45, 15.86], [2.12, 1.22, 17.52], [0.0, 0.0, 19.55], [0.0, 2.45, 21.25], [2.12, 1.22, 24.36], [0.0, 0.0, 26.06], [0.0, 2.45, 28.09], [2.12, 1.22, 29.75], [0.0, 0.0, 31.47], [0.0, 2.45, 33.19], [2.12, 1.23, 34.89], [2.12, 3.67, 36.85], [-0.01, 2.45, 38.56], [2.09, 1.23, 62.08], [-0.03, 2.46, 61.4], [4.22, 0.01, 59.36], [2.1, 1.23, 57.39], [-0.03, 2.46, 56.55], [2.1, 1.23, 54.65], [-0.03, 2.46, 53.81], [4.22, 0.01, 51.83], [2.1, 1.23, 49.85], [-0.03, 2.46, 49.01], [2.1, 1.23, 47.11], [-0.03, 2.46, 46.3], [4.22, 0.01, 44.26], [2.09, 1.23, 42.32], [-0.03, 2.45, 41.5]], "relaxed_positions_A": [[2.12, 1.23, 7.04], [0.01, 0.0, 8.75], [0.0, 2.45, 10.76], [2.12, 1.22, 12.42], [0.0, 0.0, 14.14], [0.0, 2.45, 15.86], [2.12, 1.22, 17.52], [0.0, 0.0, 19.55], [0.0, 2.45, 21.25], [2.12, 1.22, 24.36], [0.0, 0.0, 26.06], [0.0, 2.45, 28.09], [2.12, 1.22, 29.75], [0.0, 0.0, 31.47], [0.0, 2.45, 33.19], [2.14, 1.22, 34.88], [2.12, 3.68, 36.87], [0.02, 2.44, 38.58], [2.1, 1.23, 62.11], [-0.02, 2.45, 61.42], [4.22, 0.01, 59.38], [2.1, 1.23, 57.41], [-0.02, 2.45, 56.57], [2.1, 1.23, 54.68], [-0.02, 2.45, 53.84], [4.22, 0.0, 51.85], [2.1, 1.23, 49.87], [-0.02, 2.45, 49.03], [2.1, 1.23, 47.13], [-0.02, 2.45, 46.3], [4.23, 0.0, 44.3], [2.1, 1.23, 42.31], [-0.02, 2.45, 41.56]], "largest_force_eV_per_A": 0.01}, "notes_on_the_results": {"warnings": ["In r²SCAN's narrower gaps the two crystals' bands overlap, so charge that passes between them may make the offsets too small."]}, "run_times": ["structure search with the learned potential PET-MAD and D3 (33 atoms): 70 s on 16 vCPUs (Intel Xeon).", "r²SCAN+rVV10 potentials and edges of a bulk crystal in our DFT code, 2 runs (5 to 9 atoms): 5 to 9 s each on 16 vCPUs (AMD EPYC).", "HSE06 band edges of a bulk crystal in our DFT code, 2 runs (5 to 9 atoms): 12 to 17 s each on 16 vCPUs (AMD EPYC).", "r²SCAN+rVV10 relaxation of a slab in our DFT code, 3 runs (15 to 33 atoms): 21 to 224 s each on 16 vCPUs (AMD EPYC, Intel Xeon).", "r²SCAN+rVV10 single point of a slab in our DFT code, 3 runs (15 to 33 atoms): 15 to 169 s each on 16 vCPUs (AMD EPYC, Intel Xeon)."]}